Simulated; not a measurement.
{"series": "Single impacts of Ar at 15 eV on a rearranged form of amorphous Si₃N₄ with F and NH, along the normal", "what_changes": "the aim", "about": "These values are gathered from the members' own records, and the series may have further members that aren't given here. A pair of members is compared in the methods that have both. The methods disagree on it if two put it in opposite orders, each by more than any stated margin, and it's otherwise too close to tell if one is within that margin. Signs are counted likewise. A percentage is null where the mean size is within the margin. Agreement between methods doesn't show that they're right.", "quantities": [{"quantity": "the share of its energy that the projectile takes away, in %", "methods_and_checks": ["Each value is from one trajectory of a neutral atom into a slab at rest, by Born–Oppenheimer dynamics in VASP in the functional that is named. It hasn't been checked against measurements. The periodic cells are small, which can change what leaves and the damage. Such cells were tested against much larger ones with Ar, on a learned potential. Where either cell lost an atom off its top, both lost as many in about 70%. The counts of broken bonds differed by 28% of their mean. Bonds are judged by distance."], "members": [{"member": "a point 0.1 Å from the highest Si atom", "note": "In r²SCAN: The Ar is reflected, and keeps 1.95 eV (13.0% of its energy). Nothing else leaves within 324 fs. No bond is left broken or new.", "r²SCAN": 13.0}, {"member": "a point 0.1 Å from the middle of the widest gap between the top atoms", "note": "In r²SCAN: The Ar is reflected, and keeps 1.66 eV (11.1% of its energy). Nothing else leaves within 314 fs. No bond is left broken or new. Its own record lists a doubt.", "r²SCAN": 11.1}, {"member": "point 1 of an evenly scattered sequence", "note": "In r²SCAN: The Ar is reflected, and keeps 2.27 eV (15.1% of its energy). Nothing else leaves within 261 fs. No bond is left broken or new.", "r²SCAN": 15.1}]}, {"quantity": "the projectile's greatest depth beneath the host's highest atom, in Å", "methods_and_checks": ["Each value is from one trajectory of a neutral atom into a slab at rest, by Born–Oppenheimer dynamics in VASP in the functional that is named. It hasn't been checked against measurements."], "members": [{"member": "a point 0.1 Å from the highest Si atom", "r²SCAN": -0.8}, {"member": "a point 0.1 Å from the middle of the widest gap between the top atoms", "note": "Its own record lists a doubt.", "r²SCAN": 1.93}, {"member": "point 1 of an evenly scattered sequence", "r²SCAN": -0.2}]}, {"quantity": "the greatest kinetic energy of any of the slab's atoms, in eV", "methods_and_checks": ["Each value is from one trajectory of a neutral atom into a slab at rest, by Born–Oppenheimer dynamics in VASP in the functional that is named. It hasn't been checked against measurements."], "members": [{"member": "a point 0.1 Å from the highest Si atom", "r²SCAN": 7.14}, {"member": "a point 0.1 Å from the middle of the widest gap between the top atoms", "note": "Its own record lists a doubt.", "r²SCAN": 4.29}, {"member": "point 1 of an evenly scattered sequence", "r²SCAN": 2.72}]}, {"quantity": "the potential energy at the step with the greatest force on the projectile, in eV", "methods_and_checks": ["Single points in VASP on structures from one r²SCAN trajectory for each member, counted from the slab at rest and the projectile far away. All the methods share those structures, and what an impact leaves is partly chance, so their agreement doesn't make a jump between members a trend. No such energy has been checked against a measurement."], "members": [{"member": "a point 0.1 Å from the highest Si atom", "r²SCAN": 4.98, "r²SCAN+rVV10": 4.89, "PBEsol": 4.74, "RPBE": 5.33}, {"member": "a point 0.1 Å from the middle of the widest gap between the top atoms", "note": "Its own record lists a doubt.", "r²SCAN": 5.32, "r²SCAN+rVV10": 5.13, "PBEsol": 4.94, "RPBE": 5.75}, {"member": "point 1 of an evenly scattered sequence", "r²SCAN": 7.89, "r²SCAN+rVV10": 7.72, "PBEsol": 7.33, "RPBE": 8.38}], "agreement": {"margin": 0.2, "all methods": {"on_each_member's_sign": {"agree": 3, "disagree": 0}, "on_each_pair's_order": {"agree": 2, "disagree": 0, "too_close_to_tell": 1}}, "r²SCAN+rVV10 against r²SCAN": {"on_each_member's_sign": {"agree": 3, "disagree": 0}, "on_each_pair's_order": {"agree": 3, "disagree": 0}, "mean_difference": -0.15, "mean_absolute_difference_as_percent_of_the_mean_size": 2.5, "mean_absolute_difference_in_changes_between_members_as_percent_of_their_mean_size": 3.4}, "PBEsol against r²SCAN": {"on_each_member's_sign": {"agree": 3, "disagree": 0}, "on_each_pair's_order": {"agree": 2, "disagree": 0, "too_close_to_tell": 1}, "mean_difference": -0.393, "mean_absolute_difference_as_percent_of_the_mean_size": 6.5, "mean_absolute_difference_in_changes_between_members_as_percent_of_their_mean_size": 11.0}, "RPBE against r²SCAN": {"on_each_member's_sign": {"agree": 3, "disagree": 0}, "on_each_pair's_order": {"agree": 3, "disagree": 0}, "mean_difference": 0.423, "mean_absolute_difference_as_percent_of_the_mean_size": 7.0, "mean_absolute_difference_in_changes_between_members_as_percent_of_their_mean_size": 4.8}}}]}